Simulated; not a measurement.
{"material": "Pm-3m CsPbF₃(100) on Fm-3m SrSe(100)", "family": "junctions of semiconductors and insulators", "design": {"substrate": "SrSe", "film": "CsPbF3", "fit": 1}, "method": "One abrupt interface between two stoichiometric slabs in vacuum, at 0 K, with the film strained to the substrate. Indices are on the axes of each space group's standard setting. Each crystal was relaxed beforehand in r²SCAN+rVV10 in VASP. The learned potential PET-MAD ranked its faces and endings, and with D3 chose the arrangement, and but for magnetic metals and some other magnets set the film's thinning and inner displacements and each slab's far face, which DFT holds as they are. r²SCAN+rVV10 in our DFT code (PAW, 480 eV, dipole correction) relaxed up to 6 Å on each side of the interface, and the same atoms of each slab alone, for up to three pairs of endings. The values are those of the pair with the highest work of separation less the cost of its two cuts, which is the potential's less what the bare slabs gain in DFT. Band edges are those of the unstrained bulk crystals in HSE06, plus any spin–orbit shift, lined up by the atoms' potentials in each slab's middle, and followed to the interface along any field there. The spin–orbit shifts of CsPbF₃ are HSE06's own, on that build. They're how far the whole zone's edges move, against the mean potential, when the coupling is turned on. The spin–orbit shifts of SrSe are from r²SCAN in VASP.", "check_against_measurements": {"summary": "The valence offsets were compared with published measurements on 103 pairs, whatever face was measured, and the conduction offsets on 40, many of them derived from measured gaps. They were 0.91 and 0.93 eV off (root mean square). Half of the valence offsets were within 0.38 eV, but 19 missed by over 1 eV, and the worst by 3.9 eV. Sorted afterwards, those with a face that is said to be made neutral by a partly filled plane, or with a warning of a field, did no better than predicting no change, and those with a gap of over 6 eV were about 1.2 eV off. The work and the dipole are unchecked. About a fifth of the library was added after this comparison: most of its magnets, ordered alloys and semimetals, every crystal of over 24 atoms, and those with Pr, Nd or a noble gas.", "properties": {"valence offset": {"bar": "missed, with a mean error in a change of 0.92 eV, against a bar of 0.35 and 1.76 for predicting no change", "least_change_taken_as_resolved": "0.95 eV"}, "conduction offset": {"bar": "missed, with a mean error in a change of 0.70 eV, against a bar of 0.35 and 1.42 for predicting no change", "least_change_taken_as_resolved": "0.95 eV"}}}, "known_limit": "Our DFT code often warns that a k-mesh, which is shifted off Γ, lacks the crystal's symmetry. For 107 bulk crystals with that warning, the HSE06 gaps were within 0.1 eV of VASP's. Its effect on the slabs is untested.", "warnings": ["Nothing tests how far the two crystals would react in time, or whether this interface could be grown. Other faces, endings or oxygen contents can give very different values."], "caution": "Some of these results are doubtful; see the notes after them.", "substrate": {"formula": "SrSe", "space_group": "Fm-3m", "lattice_lengths_A": [6.251, 6.251, 6.251], "face": "(100)", "cells_in_the_ending": 1, "outer_planes_before_relaxing": "SrSe, SrSe at 3.1 Å", "on_the_relaxed_bare_face": "each element's outermost atom lies at a depth of 0.0 Å for Se and 0.1 Å for Sr", "hse06_gap_eV": 2.94, "r2scan_rvv10_gap_without_spin_orbit_coupling_eV": 2.6, "spin_orbit_coupling_included": true, "bare_ionisation_energy_eV": 4.92, "bare_electron_affinity_eV": 1.98}, "film": {"formula": "CsPbF3", "space_group": "Pm-3m", "lattice_lengths_A": [4.801, 4.801, 4.801], "face": "(100)", "cells_in_the_ending": 1, "outer_planes_before_relaxing": "CsF, PbF₂ at 2.4 Å", "on_the_relaxed_bare_face": "each element's outermost atom lies at a depth of 0.0 Å for F, 0.2 Å for Cs and 2.2 Å for Pb", "note": "The lattice lengths are the unstrained crystal's, and the bare levels the strained film's.", "hse06_gap_eV": 2.59, "r2scan_rvv10_gap_without_spin_orbit_coupling_eV": 3.04, "spin_orbit_coupling_included": true, "bare_ionisation_energy_eV": 4.17, "bare_electron_affinity_eV": 1.58}, "fit": "4 cells of CsPbF₃(100) on 5 of SrSe(100), with [001] along [01-3], in 97.7 Å² and 140 atoms; the film is strained by +2.9% and +2.9% in the plane and −0.9% along its normal", "values": {"valence_offset_eV": -0.82, "conduction_offset_eV": -1.17, "work_of_separation_J_per_m2": 0.57, "shortest_distance_across_A": 2.44, "interface_dipole_eV": -1.57, "alignment": "staggered (type II), with the lower conduction edge in CsPbF₃ and the higher valence edge in SrSe"}, "standard_errors": {}, "definitions": {"valence_offset_eV": "The film's valence edge less the substrate's.", "conduction_offset_eV": "The film's conduction edge less the substrate's.", "work_of_separation_J_per_m2": "The energy to part the interface into two relaxed slabs, with the film still strained.", "shortest_distance_across_A": "The shortest distance between an atom of the substrate and one of the film.", "interface_dipole_eV": "How far joining raises the film's levels against the substrate's, from where a common vacuum level puts them."}, "search": ["the learned potential PET-MAD, with D3's dispersion, relaxed 32 placings of 2 pairs of endings, and has a work of separation of 0.55 J/m² for this one", "SrSe ends, before relaxing and in one cell of its face, in SrSe, SrSe at 3.1 Å", "CsPbF₃ ends, before relaxing and in one cell of its face, in CsF, PbF₂ at 2.4 Å"], "other_endings": ["in the same DFT with CsPbF₃ ending in PbF₂, CsF at 2.4 Å, which ranks 0.09 J/m² behind: valence offset −0.21 eV, conduction offset −0.56 eV, dipole −0.60 eV and work of separation 0.49 J/m², with a bare ionisation energy of 4.52 eV for CsPbF₃ and F–Sr nearest across (its joined cell's furthest atom, of F, moved 1.70 Å; less sure, for a field in a slab, a rearranged joined cell and the start of a reaction or of mixing)"], "bonding": "shortest distance across 2.44 Å (F–Sr, the film's atom first); contacts within 1.17 times their covalent radii and 0.7 Å of both atoms' shortest: F–Sr 4.1 per nm² at 2.44 Å, Cs–Se 5.1 per nm² at 3.32–3.74 Å, Cs–Sr 1.0 per nm² at 3.43 Å", "structure": {"cell_A": [[4.42, 8.84, 0.0], [-8.84, 4.42, 0.0], [0.0, 0.0, 48.0]], "symbols": "Sr Se Sr Se Sr Se Sr Se Sr Se Sr Se Sr Se Sr Se Sr Se Sr Se Sr Se Sr Se Sr Se Sr Se Sr Se Sr Se Sr Se Sr Se Sr Se Sr Se Sr Se Sr Se Sr Se Sr Se Sr Se Sr Se Sr Se Sr Se Sr Se Sr Se Pb F F Cs F Pb F F Cs F Pb F F Cs F Pb F F Cs F Pb F F Cs F Pb F F Cs F Pb F F Cs F Pb F F Cs F Pb F F Cs F Pb F F Cs F Pb F F Cs F Pb F F Cs F Pb F F Cs F Pb F F Cs F Pb F F Cs F Pb F F Cs F", "substrate_atoms": 60, "positions_from_the_learned_potential_A": [[-2.21, 6.63, 6.81], [-4.42, 4.42, 6.73], [-4.42, 4.43, 9.85], [-2.21, 6.63, 9.88], [-2.21, 6.63, 12.99], [-4.42, 4.42, 12.99], [-4.42, 4.42, 16.11], [-2.21, 6.63, 16.11], [-2.21, 6.63, 19.2], [-4.44, 4.43, 19.24], [-4.46, 4.53, 22.43], [-2.21, 6.62, 22.18], [-2.21, 11.05, 6.81], [-4.42, 8.84, 6.73], [-4.42, 8.85, 9.85], [-2.21, 11.05, 9.88], [-2.21, 11.05, 12.99], [-4.42, 8.84, 12.99], [-4.42, 8.84, 16.11], [-2.21, 11.05, 16.11], [-2.16, 11.03, 19.27], [-4.4, 8.86, 19.24], [-4.3, 8.88, 22.43], [-2.18, 11.13, 22.44], [-6.63, 6.63, 6.81], [0.0, 0.0, 6.73], [-8.84, 4.43, 9.85], [-6.63, 6.63, 9.88], [-6.63, 6.63, 12.99], [0.0, 0.0, 12.99], [0.0, 0.0, 16.11], [-6.63, 6.63, 16.11], [-6.61, 6.67, 19.27], [-4.42, 13.26, 19.12], [-4.42, 13.25, 22.0], [-6.72, 6.65, 22.44], [2.21, 6.63, 6.81], [0.0, 4.42, 6.73], [0.0, 4.43, 9.85], [2.21, 6.63, 9.88], [2.21, 6.63, 12.99], [0.0, 4.42, 12.99], [0.0, 4.42, 16.11], [2.21, 6.63, 16.11], [2.19, 6.58, 19.27], [-0.01, 4.4, 19.24], [-0.12, 4.37, 22.44], [2.3, 6.59, 22.44], [-2.21, 2.21, 6.81], [0.0, 8.84, 6.73], [0.0, 8.85, 9.85], [-2.21, 2.21, 9.88], [-2.21, 2.21, 12.99], [0.0, 8.84, 12.99], [0.0, 8.84, 16.11], [-2.21, 2.21, 16.11], [-2.25, 2.23, 19.27], [0.02, 8.82, 19.24], [0.05, 8.71, 22.44], [-2.23, 2.11, 22.44], [-1.15, 3.28, 41.27], [-3.16, 4.28, 40.86], [-2.16, 1.26, 40.86], [-0.01, 11.02, 38.99], [-0.94, 3.34, 39.08], [-1.08, 3.29, 36.62], [-3.29, 4.39, 36.62], [2.23, 9.92, 36.62], [0.02, 11.02, 34.24], [-1.08, 3.29, 34.24], [-1.08, 3.29, 31.86], [-3.29, 4.39, 31.86], [2.23, 9.92, 31.86], [0.02, 11.02, 29.48], [-1.08, 3.29, 29.48], [-1.13, 3.36, 27.14], [-3.46, 4.46, 27.57], [2.19, 9.7, 27.29], [0.01, 11.04, 25.52], [-0.51, 4.27, 24.83], [1.06, 7.7, 41.27], [-0.95, 8.7, 40.86], [0.05, 5.68, 40.86], [-2.22, 6.6, 38.99], [1.27, 7.76, 39.08], [1.13, 7.71, 36.62], [-1.08, 8.81, 36.62], [0.02, 5.5, 36.62], [-2.19, 6.6, 34.24], [1.13, 7.71, 34.24], [1.13, 7.71, 31.86], [-1.08, 8.81, 31.86], [0.02, 5.5, 31.86], [-2.19, 6.6, 29.48], [1.13, 7.71, 29.48], [1.05, 7.68, 27.14], [-0.93, 8.75, 27.6], [-0.06, 5.34, 27.59], [-2.2, 6.61, 25.53], [0.15, 8.31, 24.84], [-5.57, 5.49, 41.27], [-7.58, 6.49, 40.86], [-6.58, 3.47, 40.86], [-4.43, 13.23, 38.99], [-5.36, 5.55, 39.08], [-5.5, 5.5, 36.62], [-7.71, 6.6, 36.62], [-2.19, 12.13, 36.62], [-4.4, 13.23, 34.24], [-5.5, 5.5, 34.24], [-5.5, 5.5, 31.86], [-7.71, 6.6, 31.86], [-2.19, 12.13, 31.86], [-4.4, 13.23, 29.48], [-5.5, 5.5, 29.48], [-5.45, 5.54, 27.14], [0.9, 2.22, 27.29], [-6.58, 3.53, 27.29], [-4.42, 13.23, 25.45], [-4.57, 4.93, 24.83], [-3.36, 9.91, 41.27], [-5.37, 10.91, 40.86], [-4.37, 7.89, 40.86], [-6.64, 8.81, 38.99], [-3.15, 9.97, 39.08], [-3.29, 9.92, 36.62], [-5.5, 11.02, 36.62], [-4.4, 7.71, 36.62], [-6.61, 8.81, 34.24], [-3.29, 9.92, 34.24], [-3.29, 9.92, 31.86], [-5.5, 11.02, 31.86], [-4.4, 7.71, 31.86], [-6.61, 8.81, 29.48], [-3.29, 9.92, 29.48], [-3.26, 9.86, 27.14], [-5.29, 10.99, 27.29], [-4.33, 7.89, 27.59], [-6.62, 8.81, 25.52], [-3.89, 8.99, 24.83]], "relaxed_positions_A": [[-2.21, 6.63, 6.81], [-4.42, 4.42, 6.73], [-4.42, 4.43, 9.85], [-2.21, 6.63, 9.88], [-2.21, 6.63, 12.99], [-4.42, 4.42, 12.99], [-4.42, 4.42, 16.11], [-2.21, 6.63, 16.11], [-2.21, 6.63, 19.19], [-4.44, 4.43, 19.25], [-4.46, 4.54, 22.43], [-2.21, 6.62, 22.19], [-2.21, 11.05, 6.81], [-4.42, 8.84, 6.73], [-4.42, 8.85, 9.85], [-2.21, 11.05, 9.88], [-2.21, 11.05, 12.99], [-4.42, 8.84, 12.99], [-4.42, 8.84, 16.11], [-2.21, 11.05, 16.11], [-2.17, 11.03, 19.27], [-4.4, 8.86, 19.25], [-4.29, 8.88, 22.43], [-2.18, 11.14, 22.47], [-6.63, 6.63, 6.81], [0.0, 0.0, 6.73], [-8.84, 4.43, 9.85], [-6.63, 6.63, 9.88], [-6.63, 6.63, 12.99], [0.0, 0.0, 12.99], [0.0, 0.0, 16.11], [-6.63, 6.63, 16.11], [-6.61, 6.67, 19.27], [-4.42, 13.26, 19.12], [-4.42, 13.26, 22.0], [-6.72, 6.65, 22.47], [2.21, 6.63, 6.81], [0.0, 4.42, 6.73], [0.0, 4.43, 9.85], [2.21, 6.63, 9.88], [2.21, 6.63, 12.99], [0.0, 4.42, 12.99], [0.0, 4.42, 16.11], [2.21, 6.63, 16.11], [2.19, 6.59, 19.27], [-0.01, 4.4, 19.25], [-0.12, 4.37, 22.44], [2.3, 6.6, 22.47], [-2.21, 2.21, 6.81], [0.0, 8.84, 6.73], [0.0, 8.85, 9.85], [-2.21, 2.21, 9.88], [-2.21, 2.21, 12.99], [0.0, 8.84, 12.99], [0.0, 8.84, 16.11], [-2.21, 2.21, 16.11], [-2.25, 2.23, 19.27], [0.02, 8.82, 19.25], [0.05, 8.71, 22.44], [-2.23, 2.12, 22.47], [-1.16, 3.29, 41.22], [-3.17, 4.29, 40.81], [-2.17, 1.27, 40.81], [-0.02, 11.03, 38.94], [-0.95, 3.35, 39.03], [-1.09, 3.3, 36.57], [-3.3, 4.4, 36.57], [2.22, 9.93, 36.57], [0.01, 11.03, 34.19], [-1.09, 3.3, 34.19], [-1.09, 3.3, 31.81], [-3.3, 4.4, 31.81], [2.22, 9.93, 31.81], [0.01, 11.03, 29.43], [-1.09, 3.3, 29.43], [-1.13, 3.37, 27.1], [-3.48, 4.49, 27.59], [2.18, 9.69, 27.28], [0.01, 11.04, 25.5], [-0.49, 4.29, 24.85], [1.05, 7.71, 41.22], [-0.96, 8.71, 40.81], [0.04, 5.69, 40.81], [-2.23, 6.61, 38.94], [1.26, 7.77, 39.03], [1.12, 7.72, 36.57], [-1.09, 8.82, 36.57], [0.01, 5.51, 36.57], [-2.2, 6.61, 34.19], [1.12, 7.72, 34.19], [1.12, 7.72, 31.81], [-1.09, 8.82, 31.81], [0.01, 5.51, 31.81], [-2.2, 6.61, 29.43], [1.12, 7.72, 29.43], [1.04, 7.68, 27.1], [-0.92, 8.74, 27.59], [-0.07, 5.34, 27.59], [-2.2, 6.62, 25.51], [0.13, 8.33, 24.85], [-5.58, 5.5, 41.22], [-7.59, 6.5, 40.81], [-6.59, 3.48, 40.81], [-4.44, 13.24, 38.94], [-5.37, 5.56, 39.03], [-5.51, 5.51, 36.57], [-7.72, 6.61, 36.57], [-2.2, 12.14, 36.57], [-4.41, 13.24, 34.19], [-5.51, 5.51, 34.19], [-5.51, 5.51, 31.81], [-7.72, 6.61, 31.81], [-2.2, 12.14, 31.81], [-4.41, 13.24, 29.43], [-5.51, 5.51, 29.43], [-5.44, 5.55, 27.1], [0.88, 2.23, 27.28], [-6.58, 3.54, 27.28], [-4.41, 13.23, 25.43], [-4.54, 4.91, 24.85], [-3.37, 9.92, 41.22], [-5.38, 10.92, 40.81], [-4.38, 7.9, 40.81], [-6.65, 8.82, 38.94], [-3.16, 9.98, 39.03], [-3.3, 9.93, 36.57], [-5.51, 11.03, 36.57], [-4.41, 7.72, 36.57], [-6.62, 8.82, 34.19], [-3.3, 9.93, 34.19], [-3.3, 9.93, 31.81], [-5.51, 11.03, 31.81], [-4.41, 7.72, 31.81], [-6.62, 8.82, 29.43], [-3.3, 9.93, 29.43], [-3.26, 9.85, 27.1], [-5.28, 10.99, 27.29], [-4.33, 7.89, 27.59], [-6.62, 8.82, 25.5], [-3.91, 8.95, 24.85]], "largest_force_eV_per_A": 0.058}, "notes_on_the_results": {"warnings": ["The slab of CsPbF₃ carries a field, by which its levels are put 0.17 eV lower at the interface than in its middle. The values are less sure for that.", "In the slab of CsPbF₃, the elements' potentials have shifted from the bulk's by amounts that differ by 0.32 eV, and their mean places its edges.", "The comparison with measurements had no search of the whole zone, and took every spin–orbit shift from r²SCAN, so it doesn't test how the edges of CsPbF₃ are found here."]}, "run_times": ["structure search with the learned potential PET-MAD and D3 (140 atoms): 265 s on 16 vCPUs (AMD EPYC).", "r²SCAN+rVV10 potentials and edges of a bulk crystal in our DFT code, 2 runs (2 to 5 atoms): 5 to 7 s each on 16 vCPUs (AMD EPYC, Intel Xeon).", "HSE06 band edges of a bulk crystal in our DFT code, 2 runs (2 to 5 atoms): 5 to 6 s each on 16 vCPUs (AMD EPYC).", "r²SCAN+rVV10 relaxation of a slab in our DFT code, 5 runs (60 to 140 atoms): 25 to 608 s each on 16 vCPUs (AMD EPYC, Intel Xeon).", "r²SCAN+rVV10 single point of a slab in our DFT code, 5 runs (60 to 140 atoms): 14 to 126 s each on 16 vCPUs (AMD EPYC, Intel Xeon).", "HSE06 band edges of SrSe, at listed points and over the zone, in our DFT code (2 atoms): 7 s on 16 vCPUs (AMD EPYC).", "HSE06 band edges of CsPbF₃, at listed points and over the zone, in our DFT code (5 atoms): 9 s on 16 vCPUs (AMD EPYC).", "HSE06 band edges of CsPbF₃ over the zone, without and with spin–orbit coupling, each started from r²SCAN, in our DFT code (5 atoms): 24 s on 16 vCPUs (Intel Xeon)."]}